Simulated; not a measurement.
{"formula": "YMg4Al2", "space_group": "Cmmm", "property": "Bader charges", "method": {"name": "r²SCAN, with Bader's analysis of the density", "program": "our DFT code", "known_error": "In our tests on over 100 crystals, our DFT code's and VASP's mean charges of an element differed by 0.01 e in the median, and by about 0.3 e at most, in perchlorates, where our DFT code's match a calculation with all the electrons."}, "notes": ["Sites are numbered by element in the order of the structure's list, and are given only where an element's atoms differ by 0.05 e or more.", "A Bader charge is not an oxidation state: in a salt it's usually smaller, and in an alloy it also counts how the atoms share the space.", "Our own script averages the atoms' charges, and gives any maximum of the density on a bond between two like atoms of a non-metal or metalloid to those atoms.", "Electrons between the atoms, as in an electride, count as an atom's unless the density has a maximum there."], "caution": "Some of these results are doubtful; see the notes after them.", "structure": {"cell": {"a": 4.343, "b": 16.729, "c": 4.331}, "sites": [["Y", "2a", 0, 0, 0], ["Mg", "4i", 0, 0.3198, 0], ["Mg", "4j", 0, 0.1794, 0.5], ["Al", "4j", 0, 0.4263, 0.5]], "relaxed_in": "r²SCAN", "starting_structure": "a guess, made by putting other elements into a known structure and scaling its cell"}, "values": {"mean_charges_e": {"Y": 1.57, "Mg": 0.94, "Al": null}, "charges_of_unlike_sites_e": {"Mg1": 0.83, "Mg2": 1.05}, "mean_basin_volumes_Å3": {"Y": 19.2, "Mg": 12.7, "Al": 41.1}, "electrons_outside_the_atoms_per_formula_unit": null}, "ground_state": {"method": "r²SCAN", "program": "our DFT code", "energy_above_hull_meV_per_atom": 112, "magnetic_order": "none"}, "notes_on_the_results": {"notes": ["The density has maxima away from the nuclei, whose 0.66 electrons per formula unit belong to no atom.", "Some are so faint that a small change of the density could remove them. Al has −2.34 e with them and about −2.53 without, so its charge is not settled.", "The basins leave out 3% of the cell, where the density is under 0.001 electrons per bohr³ or belongs to no atom."]}, "run_times": {"this_property": ["Our DFT code, r²SCAN single point with Bader charges (7 atoms, 512 k-points): 37 s on 4 vCPUs (AMD EPYC)."]}}